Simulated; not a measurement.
{"series": "Pairs of F on a site of O with a defect on a site of O in rutile SnO2, at the charge +1", "what_changes": "the partner", "about": "These values are gathered from the members' own records, and the series may have further members that aren't given here. A pair of members is compared in the methods that have both. The methods disagree on it if two put it in opposite orders, each by more than any stated margin, and it's otherwise too close to tell if one is within that margin. Signs are counted likewise. A percentage is null where the mean size is within the margin. Agreement between methods doesn't show that they're right.", "quantities": [{"quantity": "the relaxation volume with the Fermi level tied to the conduction band's edge, in Å³", "methods_and_checks": ["Plane-wave PAW DFT, from supercells' stresses, with each method on its own lattice. Against measurements, and as a share of their mean size, HSE06 missed the volumes of 12 dopants in Si, Ge, GaAs and diamond by 20% on average, the pressure shifts of 16 levels in Si, Ge, GaAs and InP by 19%, and the traceless dipoles of 6 defects in Si and diamond by 26%, with every clear sign right. Most of those levels' shifts are largely the band's own. No other host was checked, and so no oxide or nitride."], "members": [{"member": "N on a site of O", "HSE06": 12.5, "DD-r²SCAN": 12.1, "r²SCAN": 12.1}, {"member": "a vacancy of O", "HSE06": 11.9, "DD-r²SCAN": 10.7, "r²SCAN": 11.3}], "agreement": {"margin": 0.7, "all methods": {"on_each_member's_sign": {"agree": 2, "disagree": 0}, "on_each_pair's_order": {"agree": 0, "disagree": 0, "too_close_to_tell": 1}}, "DD-r²SCAN against HSE06": {"on_each_member's_sign": {"agree": 2, "disagree": 0}, "on_each_pair's_order": {"agree": 0, "disagree": 0, "too_close_to_tell": 1}, "mean_difference": -0.8, "mean_absolute_difference_as_percent_of_the_mean_size": 6.6, "mean_absolute_difference_in_changes_between_members_as_percent_of_their_mean_size": null}, "r²SCAN against HSE06": {"on_each_member's_sign": {"agree": 2, "disagree": 0}, "on_each_pair's_order": {"agree": 0, "disagree": 0, "too_close_to_tell": 1}, "mean_difference": -0.5, "mean_absolute_difference_as_percent_of_the_mean_size": 4.1, "mean_absolute_difference_in_changes_between_members_as_percent_of_their_mean_size": null}}}]}